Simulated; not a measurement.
{"material": "amorphous Al₅₁Si₄₉ oxynitride with 39% N", "family": "silicate, aluminate and oxynitride glasses", "design": {"Al": 51, "Mg": 0, "Sr": 0, "La": 0, "Y": 0, "Sc": 0, "Ta": 0, "Ti": 0, "nitrogen": 39}, "nominal_atomic_percent": {"Al": 20.73, "Si": 19.92, "O": 36.21, "N": 23.15}, "method": "One small cell of this glass, which a learned potential quenched from the melt. r²SCAN in the DFT code relaxed the atoms without spin, in a cell whose volume the potential had set, and HSE06 was run on the result. A gap lies between a cell's highest filled and lowest empty levels at Γ, so tail and defect states count. The formation energy is from the elements' crystals and O₂ and N₂ molecules, with no correction. The quench is many orders of magnitude faster than any real melt's, and the glass has no hydrogen or pores, so a deposited film may be denser or lighter. This composition may crystallise, unmix or lose nitrogen when it is really melted.", "check_against_measurements": "None of these values has been checked against measurements.", "atoms_in_the_cell": {"Al": 17, "N": 19, "O": 29, "Si": 16}, "shows_crystalline_order": false, "formation_energy_ev_per_atom": -2.211, "r2scan_gap_ev": 3.23, "hse06_gap_ev": 4.144, "relaxation": {"converged": true, "steps": 6, "energy_change_ev": -0.091, "largest_force_left_ev_per_angstrom": 0.049}, "structure_from_the_learned_potential": {"cubic_cell_side_angstrom": 9.865, "positions_angstrom": {"Al": [[0.268, 3.664, 3.387], [9.339, 4.145, 6.722], [9.433, 5.337, 0.705], [7.483, 9.19, 5.094], [7.145, 4.87, 8.001], [7.324, 6.998, 0.488], [8.764, 6.011, 5.116], [2.438, 1.757, 3.684], [3.664, 4.337, 2.953], [4.237, 8.542, 5.432], [9.613, 7.724, 3.017], [9.512, 0.841, 4.424], [8.958, 2.168, 1.399], [5.781, 0.305, 9.097], [2.476, 1.323, 6.342], [0.723, 7.826, 0.208], [2.825, 8.634, 7.831]], "N": [[8.519, 5.809, 6.953], [7.992, 3.225, 7.442], [2.821, 3.828, 9.444], [4.86, 5.223, 4.131], [4.508, 3.033, 1.839], [1.537, 1.574, 7.963], [5.962, 6.497, 1.734], [9.587, 0.842, 0.246], [5.829, 1.87, 6.415], [4.858, 1.996, 8.984], [1.116, 8.259, 1.975], [0.421, 6.785, 4.476], [3.945, 6.548, 9.392], [7.374, 0.522, 8.182], [4.697, 7.122, 6.486], [8.994, 8.103, 9.022], [5.298, 4.566, 7.145], [6.64, 6.908, 8.532], [1.101, 6.046, 9.855]], "O": [[1.822, 7.63, 6.787], [2.081, 3.476, 3.348], [9.547, 1.968, 3.11], [1.791, 9.079, 9.195], [1.261, 1.291, 5.02], [6.932, 9.178, 0.429], [7.948, 5.198, 9.665], [9.384, 4.232, 4.883], [7.227, 2.141, 1.268], [2.801, 5.538, 5.556], [2.905, 7.954, 4.293], [7.383, 6.449, 4.126], [3.336, 9.683, 6.472], [3.794, 1.733, 4.79], [3.878, 8.174, 1.833], [1.044, 4.202, 7.374], [8.768, 9.163, 3.839], [5.674, 9.522, 4.874], [6.186, 1.823, 3.616], [2.495, 1.48, 0.587], [3.297, 2.886, 6.918], [4.626, 8.845, 8.518], [2.77, 0.323, 2.901], [7.921, 8.199, 6.374], [8.192, 0.974, 5.622], [3.284, 5.572, 1.672], [6.904, 4.186, 2.775], [8.772, 6.79, 1.671], [9.662, 3.877, 1.665]], "Si": [[4.411, 6.795, 1.211], [7.467, 1.72, 7.005], [6.168, 2.801, 2.286], [3.766, 2.547, 0.342], [8.311, 9.679, 9.409], [2.639, 5.463, 0.011], [6.287, 5.643, 3.218], [5.045, 7.212, 8.174], [2.56, 8.639, 2.67], [2.05, 3.2, 8.044], [8.138, 7.318, 7.701], [5.36, 1.36, 4.895], [1.335, 0.829, 9.466], [4.915, 2.906, 7.448], [4.482, 5.51, 5.835], [1.858, 6.885, 5.339]]}}, "structure_relaxed_by_dft": {"cubic_cell_side_angstrom": 9.865, "positions_angstrom": {"Al": [[0.264, 3.659, 3.394], [9.345, 4.154, 6.738], [9.451, 5.318, 0.691], [7.47, 9.198, 5.096], [7.158, 4.881, 7.984], [7.332, 6.888, 0.483], [8.764, 6.017, 5.128], [2.444, 1.734, 3.669], [3.66, 4.338, 2.954], [4.223, 8.555, 5.432], [9.611, 7.712, 3.01], [9.502, 0.834, 4.419], [8.955, 2.157, 1.391], [5.801, 0.313, 9.074], [2.471, 1.319, 6.352], [0.7, 7.829, 0.216], [2.823, 8.607, 7.84]], "N": [[8.53, 5.822, 6.958], [8.008, 3.23, 7.463], [2.821, 3.827, 9.435], [4.86, 5.224, 4.134], [4.517, 3.043, 1.833], [1.53, 1.587, 7.976], [5.964, 6.45, 1.723], [9.582, 0.827, 0.25], [5.828, 1.897, 6.414], [4.852, 2.004, 8.985], [1.105, 8.294, 1.985], [0.419, 6.787, 4.473], [3.955, 6.549, 9.388], [7.388, 0.537, 8.165], [4.695, 7.135, 6.483], [8.982, 8.116, 9.028], [5.296, 4.57, 7.156], [6.649, 6.91, 8.537], [1.103, 6.053, 9.848]], "O": [[1.815, 7.613, 6.794], [2.086, 3.459, 3.348], [9.564, 1.954, 3.1], [1.786, 9.081, 9.196], [1.265, 1.269, 5.009], [6.92, 9.251, 0.426], [7.95, 5.179, 9.675], [9.372, 4.237, 4.886], [7.226, 2.166, 1.249], [2.795, 5.538, 5.564], [2.89, 7.946, 4.306], [7.392, 6.44, 4.12], [3.325, 9.675, 6.49], [3.783, 1.735, 4.802], [3.868, 8.146, 1.834], [1.06, 4.228, 7.363], [8.751, 9.158, 3.837], [5.66, 9.535, 4.875], [6.174, 1.832, 3.609], [2.483, 1.483, 0.605], [3.288, 2.902, 6.9], [4.627, 8.843, 8.52], [2.844, 0.299, 2.918], [7.904, 8.206, 6.365], [8.18, 0.988, 5.606], [3.274, 5.565, 1.661], [6.92, 4.178, 2.799], [8.791, 6.776, 1.653], [9.681, 3.866, 1.66]], "Si": [[4.419, 6.775, 1.213], [7.473, 1.738, 7.002], [6.183, 2.812, 2.284], [3.759, 2.553, 0.346], [8.296, 9.684, 9.406], [2.641, 5.465, 0.003], [6.292, 5.632, 3.223], [5.058, 7.226, 8.172], [2.564, 8.629, 2.671], [2.047, 3.214, 8.034], [8.144, 7.335, 7.698], [5.358, 1.382, 4.901], [1.328, 0.823, 9.475], [4.899, 2.914, 7.455], [4.474, 5.511, 5.847], [1.852, 6.883, 5.344]]}}, "run_times": ["a learned potential's quench at 7 K/ps in LAMMPS, 4 melts to a run, 4 runs (401 atoms): 5,328 to 5,451 s each on 4 vCPUs (AMD EPYC).", "a learned potential's quench of 6 small cells in LAMMPS (81 atoms): 319 s on 4 vCPUs (AMD EPYC).", "r²SCAN relaxation, 6 runs (79 to 81 atoms): 11 to 46 s each on 16 vCPUs (AMD EPYC, Intel Xeon).", "r²SCAN single point, 6 runs (79 to 81 atoms): 6 to 19 s each on 16 vCPUs (AMD EPYC, Intel Xeon).", "HSE06 single point, 6 runs (79 to 81 atoms): 14 to 36 s each on 16 vCPUs (AMD EPYC, Intel Xeon)."]}